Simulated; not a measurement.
{"reaction": "Ir(acac) + SiH4 → IrH(SiH3)(acac)", "what": "Oxidative addition in the gas: the metal inserts into the Si–H bond of SiH4.", "abbreviations": {"acac": "acetylacetonate, C5H7O2"}, "about": "One reaction of two uncharged molecules in the gas. The first is a precursor for atomic layer or chemical vapour deposition, a fragment of one or the product of its earlier exchanges, and the other a co-reactant, etchant, by-product or radical that it may meet. Such reactions run where doses overlap, and are only analogues of those on a surface. The reaction was listed by rule, so the same pair may react faster in another way, and its molecules may never have been made. Each is taken as a monomer, though some, such as BH3 and many of Al's, dimerise. Formulas show which atoms are joined, and no multiple bonds.", "method": {"program": "PySCF 2.15.1, in Gaussian basis sets with density fitting. Elements beyond Kr have scalar-relativistic core potentials, and lighter ones no relativity.", "search": "The learned potential OrbMol-v2 searched each molecule's shapes, conformers and spins. It sought the path from random guesses with the bonds half made, and by drawing the free molecules together, and followed each saddle down on both sides. Isomers of one complex are taken to interconvert freely.", "structures": "The lowest few forms of each molecule and the lowest path's saddles were relaxed in ωB97X-D3(BJ), in def2-TZVP with def2-SVP on C and H. So were that path's intermediates, and the reactants' complex and the deepest one where the potential binds them by over 34 kJ/mol, in one whole spin. That functional also gave the harmonic vibrations (by finite differences), the dipoles, the Mayer bond orders and the Hirshfeld charges, whose free atoms are spherical, spin-restricted Hartree–Fock ones."}, "no_result": "No minimum was found in which IrH(SiH3)(acac) stays as it's written. In ωB97X-D3(BJ) its one start relaxed to a form in which one Si–H bond has parted. So no path was sought.", "run_times": ["search over shapes, conformers and spins, with the learned potential OrbMol-v2, 3 runs (5 to 20 atoms): 13 to 93 s each on 4 vCPUs (AMD EPYC, Intel Xeon).", "ωB97X-D3(BJ) relaxations and vibrations, and single points in four functionals, in PySCF, 2 runs (15 to 20 atoms): 836 to 2,078 s each on 8 vCPUs (AMD EPYC, Intel Xeon).", "ωB97X-D3(BJ) relaxations and vibrations, and single points in four functionals, in PySCF (5 atoms): 24 s on 4 vCPUs (AMD EPYC)."]}